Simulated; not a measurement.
{"property": "segregation of a dopant, solute or vacancy to a planar fault", "host": "W", "host_structure": "bcc", "fault": "top of the slip by 1/2[1 1 -1] on (1 1 2)", "guest": "Cr on a site of W", "series": ["Guests on sites of W at the top of the slip by 1/2[1 1 -1] on (1 1 2) in bcc W"], "definition": "A segregation energy is that of the cell with the guest at a site, less that with it at the reference, 11.1 Å from the fault's middle. A negative one means that the fault binds the guest. The crystal has slipped by 0.43 of the vector, where its energy is highest, so a negative one lowers the barrier to slip.", "method": "r²SCAN, with plane waves and PAW, in a fixed periodic cell of 102 sites, in which the faults lie 22 Å apart and the guest 9.0 Å from its images. The learned potential PET-MAD, which knows no charge, relaxed 15 starts, with the guest or its neighbours pushed off each site. r²SCAN relaxed every atom, from each ideal site, keeping each start's symmetry, with each atomic plane's centre held sideways. The plane waves faded out smoothly about a cutoff of 480 eV, with Gaussian smearing of 0.2 eV, and energies are taken to zero width. It was relaxed on 4×4×1 k-points, and its energy is on 7×7×2. The DFT code's search for lower electronic states ran on each final structure, on the coarser mesh, and included magnetic ones. PBEsol and RPBE repeated the main sites as single points on r²SCAN's structures, at 390 and 390 eV. The structures were scaled by 0.995 for PBEsol and 1.009 for RPBE, which brings the pure host to that functional's own volume. There is no spin–orbit coupling, and no vibration or temperature. Neighbours are listed out to 3.35 Å, or to 1.22 times the nearest one's distance if that is more.", "known_errors": "These segregation energies haven't been checked against measurements. Wider or longer cells, or denser k-meshes, moved the energies of ten substitutional solutes in nonmagnetic elemental metals by 0.005 eV (5%) on average, and at most by 0.02. Larger cells weren't tried in compounds. A search with three times the starts and no symmetry changed one of 13 cases drawn at random, none of them an interstitial, by over 0.01 eV. That was Ni in TiN, by 0.06, which can leave its site in several directions. A metal's expansion is an estimate, corrected by the finer mesh's stress and a guessed stiffness, and can differ by 0.05 Å from its relaxed structure's.", "segregation_energy_on_the_site_nearest_the_fault's_middle_eV": {"r2SCAN": -0.262, "PBEsol": -0.272, "RPBE": -0.249}, "agreement": "The methods agree on the sign. They span 0.023, or 9% of their mean size.", "sites": [{"height_ang": -0.75, "segregation_energy_eV": {"r2SCAN": -0.262, "PBEsol": -0.272, "RPBE": -0.249}, "r2SCAN": {"without_the_guest": {"neighbours_ang": "2 W at 2.713, 5 W at 2.743, 1 W at 2.869, 3 W at 3.168", "bader_charge_e": -0.03}, "neighbours_ang": "1 W at 2.571, 2 W at 2.639, 1 W at 2.652, 2 W at 2.666, 1 W at 2.670, 1 W at 2.925, 1 W at 3.072, 1 W at 3.144, 1 W at 3.149", "move_off_the_site_ang": 0.1, "bader_charge_e": 0.26, "segregation_on_the_coarser_mesh_eV": -0.266}}, {"height_ang": -2.04, "segregation_energy_eV": {"r2SCAN": -0.053, "PBEsol": -0.05, "RPBE": -0.052}, "r2SCAN": {"without_the_guest": {"neighbours_ang": "1 W at 2.736, 4 W at 2.743, 2 W at 2.747, 1 W at 2.869, 1 W at 3.162, 4 W at 3.169", "bader_charge_e": 0.03}, "neighbours_ang": "1 W at 2.661, 1 W at 2.684, 2 W at 2.708, 2 W at 2.724, 1 W at 2.746, 1 W at 2.861, 1 W at 3.121, 2 W at 3.127, 2 W at 3.170", "move_off_the_site_ang": 0.06, "bader_charge_e": 0.41, "moment_muB": 0.78, "segregation_on_the_coarser_mesh_eV": -0.054}}, {"height_ang": -3.34, "segregation_energy_eV": {"r2SCAN": -0.015}, "r2SCAN": {"without_the_guest": {"neighbours_ang": "1 W at 2.732, 2 W at 2.738, 5 W at 2.745, 1 W at 3.158, 2 W at 3.163, 3 W at 3.170", "bader_charge_e": 0.01}, "neighbours_ang": "1 W at 2.687, 2 W at 2.704, 1 W at 2.711, 1 W at 2.716, 3 W at 2.722, 1 W at 3.129, 2 W at 3.145, 3 W at 3.158", "move_off_the_site_ang": 0.02, "bader_charge_e": 0.4, "segregation_on_the_coarser_mesh_eV": -0.012}}, {"height_ang": -9.8, "segregation_energy_eV": {"r2SCAN": 0.009}, "r2SCAN": {"without_the_guest": {"neighbours_ang": "8 W at 2.744, 6 W at 3.169", "bader_charge_e": 0.0}, "neighbours_ang": "2 W at 2.712, 6 W at 2.717, 6 W at 3.153", "move_off_the_site_ang": 0.0, "bader_charge_e": 0.4, "segregation_on_the_coarser_mesh_eV": 0.011}}, {"height_ang": -11.09, "role": "the reference", "stands_at_eV": 0.0, "r2SCAN": {"without_the_guest": {"neighbours_ang": "8 W at 2.744, 6 W at 3.169", "bader_charge_e": 0.0}, "neighbours_ang": "2 W at 2.712, 6 W at 2.718, 6 W at 3.153", "move_off_the_site_ang": 0.0, "bader_charge_e": 0.39}}], "relaxation_volume_at_the_reference_from_the_cell's_pressure_r2SCAN_ang3": -3.7, "clean_fault_r2SCAN": {"energy_mJ_per_m2": 2019, "expansion_along_the_normal_ang": 0.19, "volume_for_each_site_ang3": 16.05}, "perfect_crystal_r2SCAN": {"space_group": "Im-3m (229)", "unstrained_cell_to_which_the_indices_refer": {"a_ang": 3.169, "b_ang": 3.169, "c_ang": 3.169, "alpha": 90.0, "beta": 90.0, "gamma": 90.0}, "bulk_modulus_at_fixed_shape_and_sites_GPa": 319}, "structures_r2SCAN": {"about": "The atoms are those nearest the guest, in Å from it, with z along the fault's normal.", "cell_ang": [[0.0, -8.963, 0.0], [8.233, 4.482, 0.0], [0.65, -2.241, 22.181]], "at_a_height_of_-0.75_ang": ["Cr 0.000 0.000 0.000", "W -2.569 -0.002 0.094", "W -0.223 2.134 1.534", "W -0.219 -2.139 1.532", "W 0.945 -0.003 -2.478", "W -0.860 2.223 -1.192", "W 2.666 -0.004 0.097", "W -0.860 -2.229 -1.191", "W 0.704 -0.003 2.839", "W -1.780 -0.003 -2.504", "W 1.866 2.237 -1.184", "W 1.866 -2.243 -1.184", "W -2.065 -0.003 2.900", "W 2.529 2.254 1.598", "W 2.537 -2.260 1.599", "W -2.969 2.212 1.591", "W -2.975 -2.219 1.589", "W 0.046 2.240 -3.769", "W 0.046 -2.246 -3.769", "W -3.614 2.245 -1.188", "W -3.613 -2.251 -1.187", "W 3.690 -0.003 -2.481", "W 0.082 4.477 0.115", "W 3.443 -0.003 2.866", "W -1.131 2.233 4.160", "W -1.130 -2.240 4.158", "W 1.604 2.233 4.168", "W 1.604 -2.239 4.167"], "at_the_reference": ["Cr 0.000 0.000 0.000", "W 0.907 0.000 -2.556", "W -0.907 0.000 2.556", "W 0.907 2.220 1.278", "W -0.907 -2.220 -1.278", "W 0.908 -2.220 1.278", "W 2.718 0.000 0.000", "W -0.908 2.220 -1.278", "W -2.718 0.000 0.000", "W 1.821 0.000 2.571", "W -1.821 0.000 -2.571", "W 1.820 -2.232 -1.285", "W -1.820 2.232 1.285", "W 1.821 2.232 -1.285", "W -1.821 -2.232 1.285", "W 0.000 -2.238 -3.869", "W 0.000 2.238 3.869", "W 0.000 2.238 -3.869", "W 0.000 -2.238 3.869", "W -3.656 0.000 2.578", "W 3.656 0.000 -2.578", "W 3.657 -2.239 1.288", "W -3.657 2.239 -1.288", "W 3.657 2.239 1.288", "W -3.657 -2.239 -1.288", "W 0.000 4.482 0.000"]}, "run_times": ["r²SCAN relaxation of the perfect crystal, in the DFT code (1 atoms): 11 s on 8 vCPUs (AMD EPYC).", "r²SCAN single points of the perfect crystal, in the DFT code (17 atoms): 306 s on 8 vCPUs (AMD EPYC).", "r²SCAN relaxations and single points along a slip, in the DFT code, 2 runs (17 atoms): 165 to 1,400 s each on 16 vCPUs (AMD EPYC).", "a search of a guest's sites and forms on the learned potential PET-MAD (102 atoms): 35 s on 16 vCPUs (Intel Xeon).", "r²SCAN runs of the wide cell without a guest, in the DFT code, 2 runs (102 atoms): 321 to 457 s each on 16 vCPUs (AMD EPYC, Intel Xeon).", "r²SCAN relaxation and single point of a guest at one site, in the DFT code, 2 runs (102 atoms): 90 to 173 s each on one H100.", "r²SCAN relaxation and single point of a guest at one site, in the DFT code, 4 runs (102 atoms): 2,237 to 5,840 s each on 16 vCPUs (AMD EPYC 9755, Intel Xeon, Intel Xeon 6975P-C).", "PBEsol search for the perfect crystal's volume, in the DFT code (1 atoms): 5 s on 8 vCPUs (AMD EPYC).", "PBEsol single points on r²SCAN's structures, in the DFT code, 2 runs (102 atoms): 856 to 908 s each on 16 vCPUs (AMD EPYC 9755, Intel Xeon 6975P-C).", "PBEsol single points on r²SCAN's structures, in the DFT code (102 atoms): 32 s on one H100.", "RPBE search for the perfect crystal's volume, in the DFT code (1 atoms): 5 s on 8 vCPUs (AMD EPYC).", "RPBE single points on r²SCAN's structures, in the DFT code, 2 runs (102 atoms): 777 to 866 s each on 16 vCPUs (AMD EPYC 9755, Intel Xeon 6975P-C).", "RPBE single points on r²SCAN's structures, in the DFT code (102 atoms): 42 s on one H100."]}